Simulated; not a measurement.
{"formula": "CaIr2GaP", "space_group": "P4/nmm", "property": "Bader charges", "method": {"name": "r²SCAN, with Bader's analysis of the density", "program": "our DFT code", "known_error": "In our tests on over 100 crystals, our DFT code's and VASP's mean charges of an element differed by 0.01 e in the median, and by about 0.3 e at most, in perchlorates, where our DFT code's match a calculation with all the electrons."}, "notes": ["Sites are numbered by element in the order of the structure's list, and are given only where an element's atoms differ by 0.05 e or more.", "A Bader charge is not an oxidation state: in a salt it's usually smaller, and in an alloy it also counts how the atoms share the space.", "Our own script averages the atoms' charges, and gives any maximum of the density on a bond between two like atoms of a non-metal or metalloid to those atoms.", "Electrons between the atoms, as in an electride, count as an atom's unless the density has a maximum there.", "The values leave out spin–orbit coupling."], "values": {"mean_charges_e": {"Ca": 1.42, "Ir": -0.89, "Ga": 0.48, "P": -0.13}, "charges_of_unlike_sites_e": {"Ir1": -0.44, "Ir2": -1.34}, "mean_basin_volumes_Å3": {"Ca": 12.3, "Ir": 21.5, "Ga": 13.7, "P": 14.6}}, "structure": {"origin_choice": 2, "cell": {"a": 4.019, "c": 10.367}, "sites": [["Ca", "2c", 0.25, 0.25, 0.2473], ["Ir", "2a", 0.75, 0.25, 0], ["Ir", "2c", 0.25, 0.25, 0.6512], ["Ga", "2b", 0.75, 0.25, 0.5], ["P", "2c", 0.25, 0.25, 0.8722]], "relaxed_in": "r²SCAN", "starting_structure": "a guess, made by putting other elements into another crystal's structure, and relaxing or resizing it with learned potentials"}, "ground_state": {"method": "r²SCAN", "program": "our DFT code", "energy_above_hull_meV_per_atom": 3, "magnetic_order": "none"}, "run_times": {"this_property": ["Our DFT code, r²SCAN single point with Bader charges (10 atoms, 576 k-points): 28 s on 4 vCPUs (AMD EPYC)."]}}